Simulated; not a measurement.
{"film": "amorphous In–Ga oxide (In:Ga = 3:1)", "defect": "one added F", "series": "Added F atoms in amorphous In–Ga oxide (In:Ga = 3:1), from site to site", "method": "Plane-wave PAW DFT in our DFT code, at the one k-point (¼, ¼, ¼) and at the film's own fixed lattice. r²SCAN found the structures, with the middle of a smooth cutoff at 330 eV in the searches and then at 540 eV. HSE06, DD-PBE0 and HISS are single points at those structures, at 510 eV. DD-PBE0 has 1/ε∞ = 0.255 of exact exchange, by the film's calculated ε∞, and HISS is a double range-separated hybrid. An even number of electrons was relaxed without spin, and then tested for a lower magnetic state in r²SCAN, but not in the hybrids. \"HSE06, relaxed\" is no single point, but has each structure converged again in HSE06. At each charge DFT relaxed starting structures about the site. Where a first round of those gave a form of the wanted sort, with an even number of electrons, a learned potential proposed more. The lowest form of that sort was taken, which needn't be the lowest in the cell. Where hops were searched, it then settled, step by step, into any lower minimum that it reaches with its charge kept, either over less than 0.2 eV or, if that minimum is no hop away, by a way no higher than its lowest hop. The film wasn't annealed about it. Only the ion F⁻ was searched, between the film's atoms or in the place of an O that it pushes out. The first starts lay within about 3.5 Å of the chosen O, and were followed wherever they relaxed to. A hop moves the defect by over 1.5 Å, or changes which anions are bonded to each other. It keeps its charge all the way, and in r²SCAN has a barrier back of at least 0.15 eV. Ways on which the charge leaves for a band weren't aimed at, and don't count. A move of under 2.5 Å counts only if the ion both loses a metal and gains one. Changing places with an O was hardly searched. A hop may only cross the void that it's in, and leaving that can take several times as much, so the lowest doesn't show how mobile it is. A hop's barrier is r²SCAN's highest saddle over the start, with no zero-point energy or correction for images. Where it has several, those within 0.1 eV of that one were tested too, and some lower ones, as where its prefactor is large. Its rate adds the waiting time over any of them that lengthens the wait by a quarter or more in some method. An untested one may still be the slowest. A rate is along that one way, and counts no time in any minimum but the start. A hop's end may fall further. A single hop may be undone, so these aren't the activation energies of diffusion. Climbing-image nudged elastic bands (NEBs) ran towards the likeliest neighbouring minima. A saddle was sought at each hump, and any that converged was relaxed down both sides, until saddles, or NEBs with no hump, joined the two ends, or a few rounds had run. The lowest hops found are given, with each sort of end in turn. Rates are from harmonic transition-state theory with quantum modes and no thermal expansion, times Skodje and Truhlar's tunnelling factor for a parabolic barrier. A prefactor is one saddle's rate divided by exp(−barrier/kT), so it includes the zero-point energy, which the barrier leaves out. Every method's rate has r²SCAN's prefactor, in which any other mode within 15 cm⁻¹ of zero counts as 15. The modes are the whole cell's, at the lower cutoff. Structures and charges are r²SCAN's. A way that was still unjoined after a few rounds of NEBs was dropped, unless those put it under every joined hop, in which case more were run. In, Ga and Zn count as bonded to O, F or N within 2.65, 2.35 and 2.5 Å, and to Cl within 0.35 more. Two anions are bonded within 2.1 Å, or 2.3 with Cl. A metal's count of O leaves out an added O₂. Its bond to O is broken or made if it passes that length by 0.15 Å on both sides.", "film's_making": "The film is modelled by 8 cubic, periodic and stoichiometric cells of 180 atoms, with no surface and no hydrogen of their own. A learned potential cooled each from a melt, at 10 K/ps from 1,900 to 700 K, at no pressure. r²SCAN relaxed the cells to zero pressure, though a cube keeps a shear stress of about 1 GPa, and aged them: it put a vacancy (neutral, and +2) or a proton at each O, or a hydride beside each metal atom, relaxed, undid that and relaxed again, and kept any form that was over 0.04 eV lower with no O–O or metal–metal bond. A wider search can still find lower ones. A sputtered or ALD film isn't made so, and its structure may differ.", "known_errors": "At 14 sites of seven such defects in two compositions, r²SCAN's search was repeated with about twice the starts and paths. Two, of F and Cl in an O's place, found lower starts and hadn't ended. Of the others' 14 lowest barriers, eight stayed within 0.05 eV, and six fell, by 3 to 23%, so a lower hop is often missed. Converged again in cells four times as large, in r²SCAN at the lower cutoff, 13 barriers moved by 0.06 eV (root mean square; 4% of their mean), and one of them by about 20%. Another, which moves 26 atoms, didn't converge there. At the same structures, 94 r²SCAN barriers, none of them O₂'s, differed in VASP by 0.05 eV (root mean square; 4% of their mean), and the oxide ion's by 9%. Against the RPA at the same structures, 131 barriers of F, Cl, N₂ and the oxide ion differed by 8% in r²SCAN, 4% in HSE06, 5% in DD-PBE0 and 14% in HISS (root mean squares, over their mean of 1.3 eV). These defects' prefactors weren't tested, and nor was the harmonic approximation.", "lab_check": "We know of no measured barrier or rate that is surely this defect's, so these values are unchecked.", "cell": {"atoms": "In54 Ga18 O108", "side_Å": 13.26, "film's_density_g/cm³": 6.51}, "site": "cell 4, site 170, an O that was chosen at random, apart from its cell's others", "charges": [{"charge": "−1", "start": {"it_is": "a fluoride ion", "its_anions": [{"atom": "F", "its_metals_(and_how_many_O_each_has)": "Ga at 2.06 Å (4 O), In at 2.15 Å (4 O)", "Bader_charge_e": -0.8}]}, "search": "21 relaxations at neighbouring places, 17 NEBs and 26 saddles, some of which may be the same", "hops": [{"hop": "F moves to another place", "its_move_Å": 2.53, "its_metals": {"kept": "In", "lost": "Ga", "gained": "In"}, "saddles_on_the_way": 1, "film's_change": {"furthest_move": "F by 2.53 Å", "move_over_0.5_Å": "1 F"}, "saddle": {"its_unstable_mode_moves_most": "F", "its_anions": [{"atom": "F", "its_metals_(and_how_many_O_each_has)": "In at 2.11 Å (4 O), Ga at 2.29 Å (4 O)", "Bader_charge_e": -0.8}], "atoms_within_3.5_Å_of_the_moving_F_xyz": "F 0.00 0.00 0.00; In -0.23 -0.49 -2.03; Ga -1.83 1.37 -0.15; O -2.14 0.05 -1.40; O -1.68 1.07 1.63; O 2.38 -0.66 1.21; O 1.76 -0.17 -2.12; In 0.90 -1.73 2.14; In 2.88 -1.28 -0.67; O -1.15 2.82 -1.10; O -0.42 -2.59 -2.14; O 1.20 2.46 2.10", "imaginary_wavenumber_cm⁻¹": 128}, "end": {"it_is": "a fluoride ion", "its_anions": [{"atom": "F", "its_metals_(and_how_many_O_each_has)": "In at 2.15 Å (4 O), In at 2.21 Å (5 O)", "Bader_charge_e": -0.81}]}, "end_over_the_start_eV": {"r²SCAN": -0.11, "HSE06": -0.08, "DD-PBE0": -0.08, "HISS": -0.1, "HSE06, relaxed": -0.09}, "barrier_eV": {"r²SCAN": 0.46, "HSE06": 0.48, "DD-PBE0": 0.48, "HISS": 0.5, "HSE06, relaxed": 0.48}, "barrier's_range_across_methods": {"eV": 0.05, "percent_of_their_mean": 10}, "zero-point_change_eV": -0.02, "rates": {"100 °C": {"prefactor_THz": 12.0, "log10_of_the_rate_per_second": {"r²SCAN": 6.9, "HSE06": 6.5, "DD-PBE0": 6.5, "HISS": 6.3, "HSE06, relaxed": 6.6}, "range_in_decades": 0.6}, "250 °C": {"prefactor_THz": 11.0, "log10_of_the_rate_per_second": {"r²SCAN": 8.6, "HSE06": 8.4, "DD-PBE0": 8.4, "HISS": 8.2, "HSE06, relaxed": 8.4}, "range_in_decades": 0.4}, "400 °C": {"prefactor_THz": 11.0, "log10_of_the_rate_per_second": {"r²SCAN": 9.6, "HSE06": 9.4, "DD-PBE0": 9.4, "HISS": 9.3, "HSE06, relaxed": 9.5}, "range_in_decades": 0.3}}}, {"hop": "F moves to another place", "its_move_Å": 3.07, "its_metals": {"kept": "In", "lost": "Ga", "gained": "In2Ga"}, "saddles_on_the_way": 1, "film's_change": {"furthest_move": "F by 3.07 Å", "move_over_0.5_Å": "1 F and 2 O"}, "saddle": {"its_unstable_mode_moves_most": "F", "its_anions": [{"atom": "F", "its_metals_(and_how_many_O_each_has)": "Ga at 2.00 Å (4 O), In at 2.03 Å (4 O)", "Bader_charge_e": -0.82}], "atoms_within_3.5_Å_of_the_moving_F_xyz": "F 0.00 0.00 0.00; Ga -0.13 1.97 -0.27; In 0.02 -2.01 0.25; O 1.56 1.44 -0.92; O -0.98 1.73 1.40; Ga 2.53 0.13 0.01; O -1.53 1.44 -1.43; O -1.63 -1.45 1.37; O 1.98 -1.61 0.49; O -0.84 -2.04 -1.68; Ga -1.60 0.19 2.28; In -1.10 -0.21 -2.64", "imaginary_wavenumber_cm⁻¹": 105}, "end": {"it_is": "a fluoride ion", "its_anions": [{"atom": "F", "its_metals_(and_how_many_O_each_has)": "In at 2.17 Å (4 O), Ga at 2.29 Å (4 O), In at 2.33 Å (5 O), In at 2.35 Å (5 O)", "Bader_charge_e": -0.81}]}, "end_over_the_start_eV": {"r²SCAN": 0.35, "HSE06": 0.35, "DD-PBE0": 0.34, "HISS": 0.28, "HSE06, relaxed": 0.35}, "barrier_eV": {"r²SCAN": 0.69, "HSE06": 0.64, "DD-PBE0": 0.64, "HISS": 0.59, "HSE06, relaxed": 0.65}, "barrier's_range_across_methods": {"eV": 0.1, "percent_of_their_mean": 15}, "zero-point_change_eV": 0.02, "rates": {"100 °C": {"prefactor_THz": 2.1, "log10_of_the_rate_per_second": {"r²SCAN": 3.0, "HSE06": 3.6, "DD-PBE0": 3.7, "HISS": 4.3, "HSE06, relaxed": 3.6}, "range_in_decades": 1.3}, "250 °C": {"prefactor_THz": 2.4, "log10_of_the_rate_per_second": {"r²SCAN": 5.8, "HSE06": 6.2, "DD-PBE0": 6.2, "HISS": 6.7, "HSE06, relaxed": 6.2}, "range_in_decades": 0.9}, "400 °C": {"prefactor_THz": 2.6, "log10_of_the_rate_per_second": {"r²SCAN": 7.3, "HSE06": 7.6, "DD-PBE0": 7.6, "HISS": 8.0, "HSE06, relaxed": 7.6}, "range_in_decades": 0.7}}}], "barriers_of_the_other_hops_that_were_found,_in_r²SCAN_at_the_lower_cutoff_eV": [0.74, 1.01, 1.64], "notes": ["r²SCAN's search also met a minimum 0.11 eV under the start, with the defect 2.5 Å away and 1 of the atoms moved by over 0.5 Å."]}], "note_on_the_runs": "A run of rough relaxations has up to four, with the time of all and the steps of the longest.", "run_times": ["rough r²SCAN relaxations of a search, in our DFT code, 6 runs (181 atoms): 168 to 746 s each on 4 vCPUs (AMD EPYC, Intel Xeon).", "rough r²SCAN bands, with their saddles and descents, in our DFT code, 17 runs (181 atoms): 482 to 4,247 s each on 4 vCPUs (AMD EPYC, AMD EPYC 9755, Intel Xeon).", "r²SCAN saddle search and single point, in our DFT code, 2 runs (181 atoms): 291 to 304 s each on 8 vCPUs (AMD EPYC 9755).", "single points in HSE06, DD-PBE0, HISS, with the search for lower states, in our DFT code, 4 runs (181 atoms): 40 to 42 s each on one H100.", "HSE06 saddle search and single point, in our DFT code, 2 runs (181 atoms): 32 to 34 s each on one H100.", "r²SCAN relaxation and single point, in our DFT code, 2 runs (181 atoms): 240 to 258 s each on 8 vCPUs (AMD EPYC 9755).", "HSE06 relaxation and single point, in our DFT code, 2 runs (181 atoms): 24 s each on one H100.", "the whole cell's rough r²SCAN force constants, by finite differences, in our DFT code, 3 runs (181 atoms): 230 to 240 s each on one H100."]}